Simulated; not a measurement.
{"formula": "Ta9NbO25", "space_group": "I-4", "property": "infrared spectrum", "method": {"name": "r²SCAN, from the harmonic vibrations at Γ and the Born charges", "program": "dft", "known_error": "In our tests of r²SCAN on 200 measured infrared and Raman lines of 41 crystals, half of the frequencies were within 1.6% and nine in ten within 7%, soft ones worst, but no intensity was compared with a measurement."}, "notes": ["By symmetry, the optical modes are 24A, seen in Raman spectra alone; and 26B + 26E, seen in both Raman and infrared spectra.", "Only a few kinds of bond are examined in naming a mode's motion, so it may also stretch others.", "The lines are at their harmonic, transverse frequencies. Stability away from Γ wasn't calculated. Intensities are areas, averaged over directions and for a mole of the formula as it's written. A relative one has the largest as 100, and is null where symmetry forbids the line. Brackets give the direction of the field that is absorbed. Only the main shares of the kinetic energy are given.", "The values leave out spin–orbit coupling.", "The remaining notes are on the crystal's structure and ground state.", "In a wide-gap oxide of Ti, V, Nb, Ta, Mo or W, the gap in r²SCAN is typically 0 to 15% below the measured edge of absorption, by our tests."], "values": {"infrared_active_lines": 52, "strongest_line_cm-1": 524, "its_intensity_km_per_mol": 10848, "total_intensity_km_per_mol": 69073, "highest_polar_longitudinal_frequency_cm-1": 1012, "lines": [{"frequency_cm-1": 36, "symmetry": "B (∥ c)", "relative_intensity": 2, "raman_active": true, "kinetic_energy": "Ta 93%"}, {"frequency_cm-1": 58, "symmetry": "A", "relative_intensity": null, "raman_active": true, "kinetic_energy": "Ta 91%"}, {"frequency_cm-1": 59, "symmetry": "E (⊥ c)", "relative_intensity": 0, "raman_active": true, "kinetic_energy": "Ta 92%"}, {"frequency_cm-1": 79, "symmetry": "A", "relative_intensity": null, "raman_active": true, "kinetic_energy": "Ta 91%"}, {"frequency_cm-1": 82, "symmetry": "B (∥ c)", "relative_intensity": 0, "raman_active": true, "kinetic_energy": "Ta 81%"}, {"frequency_cm-1": 83, "symmetry": "E (⊥ c)", "relative_intensity": 2, "raman_active": true, "kinetic_energy": "Ta 84%"}, {"frequency_cm-1": 93, "symmetry": "B (∥ c)", "relative_intensity": 0, "raman_active": true, "kinetic_energy": "Ta 78%"}, {"frequency_cm-1": 100, "symmetry": "A", "relative_intensity": null, "raman_active": true, "kinetic_energy": "Ta 94%"}, {"frequency_cm-1": 102, "symmetry": "E (⊥ c)", "relative_intensity": 0, "raman_active": true, "kinetic_energy": "Ta 95%"}, {"frequency_cm-1": 103, "symmetry": "B (∥ c)", "relative_intensity": 2, "raman_active": true, "kinetic_energy": "Nb 49%, Ta 32%, O 19%"}, {"frequency_cm-1": 115, "symmetry": "A", "relative_intensity": null, "raman_active": true, "kinetic_energy": "O 90%"}, {"frequency_cm-1": 132, "symmetry": "E (⊥ c)", "relative_intensity": 7, "raman_active": true, "kinetic_energy": "O 52%, Ta 45%"}, {"frequency_cm-1": 149, "symmetry": "A", "relative_intensity": null, "raman_active": true, "kinetic_energy": "Ta 80%, O 20%"}, {"frequency_cm-1": 152, "symmetry": "B (∥ c)", "relative_intensity": 2, "raman_active": true, "kinetic_energy": "Ta 78%, O 21%"}, {"frequency_cm-1": 161, "symmetry": "E (⊥ c)", "relative_intensity": 7, "raman_active": true, "kinetic_energy": "O 44%, Nb 44%"}, {"frequency_cm-1": 162, "symmetry": "B (∥ c)", "relative_intensity": 0, "raman_active": true, "kinetic_energy": "Ta 59%, O 41%"}, {"frequency_cm-1": 171, "symmetry": "E (⊥ c)", "relative_intensity": 25, "raman_active": true, "kinetic_energy": "Ta 51%, O 48%"}, {"frequency_cm-1": 177, "symmetry": "B (∥ c)", "relative_intensity": 0, "raman_active": true, "kinetic_energy": "O 81%, Ta 17%"}, {"frequency_cm-1": 177, "symmetry": "A", "relative_intensity": null, "raman_active": true, "kinetic_energy": "O 68%, Ta 32%"}, {"frequency_cm-1": 180, "symmetry": "A", "relative_intensity": null, "raman_active": true, "kinetic_energy": "Ta 54%, O 46%"}, {"frequency_cm-1": 192, "symmetry": "E (⊥ c)", "relative_intensity": 4, "raman_active": true, "kinetic_energy": "O 73%, Ta 26%"}, {"frequency_cm-1": 196, "symmetry": "B (∥ c)", "relative_intensity": 15, "raman_active": true, "kinetic_energy": "O 75%, Ta 23%"}, {"frequency_cm-1": 202, "symmetry": "E (⊥ c)", "relative_intensity": 15, "raman_active": true, "kinetic_energy": "O 91%"}, {"frequency_cm-1": 221, "symmetry": "E (⊥ c)", "relative_intensity": 34, "raman_active": true, "kinetic_energy": "O 56%, Ta 41%"}, {"frequency_cm-1": 226, "symmetry": "B (∥ c)", "relative_intensity": 6, "raman_active": true, "kinetic_energy": "Ta 53%, O 46%"}, {"frequency_cm-1": 231, "symmetry": "E (⊥ c)", "relative_intensity": 9, "raman_active": true, "kinetic_energy": "O 70%, Ta 28%"}, {"frequency_cm-1": 234, "symmetry": "B (∥ c)", "relative_intensity": 29, "raman_active": true, "kinetic_energy": "O 85%"}, {"frequency_cm-1": 237, "symmetry": "A", "relative_intensity": null, "raman_active": true, "kinetic_energy": "O 67%, Ta 33%"}, {"frequency_cm-1": 242, "symmetry": "A", "relative_intensity": null, "raman_active": true, "kinetic_energy": "O 64%, Ta 36%"}, {"frequency_cm-1": 249, "symmetry": "E (⊥ c)", "relative_intensity": 23, "raman_active": true, "kinetic_energy": "O 58%, Ta 41%"}, {"frequency_cm-1": 250, "symmetry": "B (∥ c)", "relative_intensity": 0, "raman_active": true, "kinetic_energy": "O 89%"}, {"frequency_cm-1": 252, "symmetry": "A", "relative_intensity": null, "raman_active": true, "kinetic_energy": "O 85%, Ta 15%"}, {"frequency_cm-1": 260, "symmetry": "B (∥ c)", "relative_intensity": 0, "raman_active": true, "kinetic_energy": "O 78%, Ta 22%"}, {"frequency_cm-1": 261, "symmetry": "E (⊥ c)", "relative_intensity": 27, "raman_active": true, "kinetic_energy": "O 55%, Ta 45%"}, {"frequency_cm-1": 268, "symmetry": "B (∥ c)", "relative_intensity": 0, "raman_active": true, "kinetic_energy": "O 90%"}, {"frequency_cm-1": 269, "symmetry": "E (⊥ c)", "relative_intensity": 0, "raman_active": true, "kinetic_energy": "O 96%"}, {"frequency_cm-1": 274, "symmetry": "A", "relative_intensity": null, "raman_active": true, "kinetic_energy": "O 94%"}, {"frequency_cm-1": 277, "symmetry": "A", "relative_intensity": null, "raman_active": true, "kinetic_energy": "O 95%"}, {"frequency_cm-1": 282, "symmetry": "E (⊥ c)", "relative_intensity": 1, "raman_active": true, "kinetic_energy": "O 97%"}, {"frequency_cm-1": 288, "symmetry": "A", "relative_intensity": null, "raman_active": true, "kinetic_energy": "O 98%"}, {"frequency_cm-1": 296, "symmetry": "B (∥ c)", "relative_intensity": 0, "raman_active": true, "kinetic_energy": "O 95%"}, {"frequency_cm-1": 302, "symmetry": "E (⊥ c)", "relative_intensity": 2, "raman_active": true, "kinetic_energy": "O 93%"}, {"frequency_cm-1": 319, "symmetry": "E (⊥ c)", "relative_intensity": 22, "raman_active": true, "kinetic_energy": "O 94%"}, {"frequency_cm-1": 343, "symmetry": "A", "relative_intensity": null, "raman_active": true, "kinetic_energy": "O 98%"}, {"frequency_cm-1": 355, "symmetry": "E (⊥ c)", "relative_intensity": 0, "raman_active": true, "kinetic_energy": "O 96%"}, {"frequency_cm-1": 355, "symmetry": "A", "relative_intensity": null, "raman_active": true, "kinetic_energy": "O 91%"}, {"frequency_cm-1": 362, "symmetry": "B (∥ c)", "relative_intensity": 0, "raman_active": true, "kinetic_energy": "O 92%"}, {"frequency_cm-1": 399, "symmetry": "B (∥ c)", "relative_intensity": 0, "raman_active": true, "kinetic_energy": "O 87%"}, {"frequency_cm-1": 400, "symmetry": "B (∥ c)", "relative_intensity": 1, "raman_active": true, "kinetic_energy": "O 96%"}, {"frequency_cm-1": 410, "symmetry": "A", "relative_intensity": null, "raman_active": true, "kinetic_energy": "O 92%"}, {"frequency_cm-1": 410, "symmetry": "E (⊥ c)", "relative_intensity": 7, "raman_active": true, "kinetic_energy": "O 91%"}, {"frequency_cm-1": 442, "symmetry": "B (∥ c)", "relative_intensity": 0, "raman_active": true, "kinetic_energy": "O 90%"}, {"frequency_cm-1": 447, "symmetry": "A", "relative_intensity": null, "raman_active": true, "kinetic_energy": "O 87%"}, {"frequency_cm-1": 449, "symmetry": "E (⊥ c)", "relative_intensity": 17, "raman_active": true, "kinetic_energy": "O 80%"}, {"frequency_cm-1": 466, "symmetry": "E (⊥ c)", "relative_intensity": 6, "raman_active": true, "kinetic_energy": "O 94%"}, {"frequency_cm-1": 474, "symmetry": "A", "relative_intensity": null, "raman_active": true, "kinetic_energy": "O 96%"}, {"frequency_cm-1": 482, "symmetry": "B (∥ c)", "relative_intensity": 0, "raman_active": true, "kinetic_energy": "O 94%"}, {"frequency_cm-1": 512, "symmetry": "E (⊥ c)", "relative_intensity": 0, "raman_active": true, "kinetic_energy": "O 97%", "motion": "stretches Ta–O"}, {"frequency_cm-1": 524, "symmetry": "B (∥ c)", "relative_intensity": 100, "raman_active": true, "kinetic_energy": "O 97%", "motion": "stretches Ta–O"}, {"frequency_cm-1": 526, "symmetry": "A", "relative_intensity": null, "raman_active": true, "kinetic_energy": "O 97%", "motion": "stretches Ta–O"}, {"frequency_cm-1": 549, "symmetry": "B (∥ c)", "relative_intensity": 25, "raman_active": true, "kinetic_energy": "O 99%", "motion": "stretches Ta–O"}, {"frequency_cm-1": 649, "symmetry": "A", "relative_intensity": null, "raman_active": true, "kinetic_energy": "O 95%", "motion": "stretches Ta–O"}, {"frequency_cm-1": 650, "symmetry": "B (∥ c)", "relative_intensity": 0, "raman_active": true, "kinetic_energy": "O 97%", "motion": "stretches Ta–O"}, {"frequency_cm-1": 654, "symmetry": "A", "relative_intensity": null, "raman_active": true, "kinetic_energy": "O 99%", "motion": "stretches Ta–O"}, {"frequency_cm-1": 655, "symmetry": "E (⊥ c)", "relative_intensity": 54, "raman_active": true, "kinetic_energy": "O 94%", "motion": "stretches Ta–O"}, {"frequency_cm-1": 665, "symmetry": "E (⊥ c)", "relative_intensity": 35, "raman_active": true, "kinetic_energy": "O 96%", "motion": "stretches Ta–O"}, {"frequency_cm-1": 669, "symmetry": "B (∥ c)", "relative_intensity": 3, "raman_active": true, "kinetic_energy": "O 90%", "motion": "stretches Ta–O"}, {"frequency_cm-1": 709, "symmetry": "E (⊥ c)", "relative_intensity": 78, "raman_active": true, "kinetic_energy": "O 90%", "motion": "stretches Ta–O"}, {"frequency_cm-1": 713, "symmetry": "B (∥ c)", "relative_intensity": 0, "raman_active": true, "kinetic_energy": "O 95%", "motion": "stretches Ta–O"}, {"frequency_cm-1": 835, "symmetry": "E (⊥ c)", "relative_intensity": 71, "raman_active": true, "kinetic_energy": "O 94%", "motion": "stretches Ta–O"}, {"frequency_cm-1": 895, "symmetry": "B (∥ c)", "relative_intensity": 0, "raman_active": true, "kinetic_energy": "O 97%", "motion": "stretches Ta–O"}, {"frequency_cm-1": 913, "symmetry": "A", "relative_intensity": null, "raman_active": true, "kinetic_energy": "O 98%", "motion": "stretches Ta–O"}, {"frequency_cm-1": 949, "symmetry": "A", "relative_intensity": null, "raman_active": true, "kinetic_energy": "O 99%", "motion": "stretches Ta–O"}, {"frequency_cm-1": 996, "symmetry": "B (∥ c)", "relative_intensity": 0, "raman_active": true, "kinetic_energy": "O 96%", "motion": "stretches Ta–O"}, {"frequency_cm-1": 1011, "symmetry": "E (⊥ c)", "relative_intensity": 0, "raman_active": true, "kinetic_energy": "O 96%", "motion": "stretches Ta–O"}, {"frequency_cm-1": 1021, "symmetry": "A", "relative_intensity": null, "raman_active": true, "kinetic_energy": "O 97%", "motion": "stretches Ta–O"}]}, "structure": {"cell": {"a": 15.835, "c": 3.821}, "sites": [["Ta", "2a", 0, 0, 0], ["Ta", "8g", 0.1008, 0.22, 0.0051], ["Ta", "8g", 0.1207, 0.6795, 0.9912], ["Nb", "2c", 0, 0.5, 0.25], ["O", "2b", 0, 0, 0.5], ["O", "8g", 0.0129, 0.7217, 0.9999], ["O", "8g", 0.0507, 0.1157, 0.0031], ["O", "8g", 0.0598, 0.4221, 0.5085], ["O", "8g", 0.1124, 0.2517, 0.5048], ["O", "8g", 0.1497, 0.6606, 0.4936], ["O", "8g", 0.177, 0.7859, 0.9957]], "relaxed_in": "r²SCAN", "starting_structure": "a guess, made by putting other elements into another crystal's structure, and relaxing or resizing it with learned potentials"}, "ground_state": {"method": "r²SCAN", "program": "dft", "energy_above_hull_meV_per_atom": 0, "magnetic_order": "none"}, "notes_on_the_results": {"notes": ["The Born charges, as means over directions and each element's atoms, are 7.45 for Ta, 5.28 for Nb and −2.89 for O. A line's dipole needn't follow from the mean Born charges, since their principal values run from 6.56 to 9.89 for Ta and from −7.59 to −0.99 for O."]}, "run_times": {"this_property": ["r²SCAN DFPT Γ-point phonons, permittivity and Born charges with their ground state (35 atoms, 24 k-points, further k-points of its own for the field's response): 2.2 min on 16 vCPUs (AMD EPYC)."]}}